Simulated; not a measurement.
{"material": "P6₃/mmc Nb₂AlC(0001) on Pnma BiF₃(010)", "family": "metals on semiconductors and insulators", "design": {"substrate": "BiF3", "film": "Nb2AlC", "fit": 1}, "method": "One abrupt interface between two stoichiometric slabs in vacuum, at 0 K, with the film strained to the substrate. Indices are on the axes of each space group's standard setting. Each crystal was relaxed beforehand in r²SCAN+rVV10 in VASP. The learned potential PET-MAD ranked its faces and endings, and with D3 chose the arrangement, and but for magnetic metals and some other magnets set the film's thinning and inner displacements and each slab's far face, which DFT holds as they are. r²SCAN+rVV10 in our DFT code (PAW, 480 eV, dipole correction) relaxed up to 6 Å on each side of the interface, and the same atoms of each slab alone, for up to three pairs of endings. The values are those of the pair with the highest work of separation less the cost of its two cuts, which is the potential's less what the bare slabs gain in DFT. Band edges are those of the unstrained bulk crystals in HSE06, plus any spin–orbit shift, lined up by the atoms' potentials in each slab's middle, and followed to the interface along any field there. The spin–orbit shifts of BiF₃ are HSE06's own, on that build. They're how far the whole zone's edges move, against the mean potential, when the coupling is turned on.", "check_against_measurements": {"summary": "The barriers were compared with published measurements on 249 pairs, whatever face was measured and with a pair's two barriers related by its measured gap, and were 0.45 eV off for electrons and 0.53 for holes (root mean square), with the largest misses on wide gaps. Their differences between two substrates under one metal beat predicting none, though for electrons only narrowly without the gaps of over 5 eV, but those between two metals on one substrate didn't: they were 0.44 eV off against 0.38, though 70% of those measured at 0.2 eV or more had the right sign. The works were compared with those of 62 pairs, mostly from liquid drops on ceramics or glass and then raised by 28% (the median by which the solid metals' calculated surface energies exceed their liquids' measured surface tensions), and were 0.76 J/m² too high on average, most of all on nitrides, SiC and diamond, and their differences were worse than predicting none (1.04 against 0.54 J/m²). The dipole is unchecked. Where two metals' barriers were calculated to differ by 0.65 eV or more, the measured difference was typically a third of that, so a ranking of metals is the calculation's, and may not hold in real contacts. The 25 electron barriers that were calculated at 0.6 eV or less, with 1.5 eV or more for holes, were 0.5 eV too low on average. About a fifth of the library was added after this comparison: most of its magnets, ordered alloys and semimetals, every crystal of over 24 atoms, and those with Pr, Nd or a noble gas. Eleven electron barriers with those metals, seven of them Cr's, were then 0.77 eV off, or 0.43 without Cr on BN, which was 2.2 eV too low. Three more were stopped unfinished.", "properties": {"electron barrier": {"bar": "missed, with an error in a change of substrate of 0.63 eV, against a bar of 0.40 and 1.31 for predicting no change", "least_change_taken_as_resolved": "0.65 eV"}, "hole barrier": {"bar": "missed, with an error in a change of substrate of 0.80 eV, against a bar of 0.40 and 1.71 for predicting no change", "least_change_taken_as_resolved": "0.8 eV"}}, "failed": {"a barrier's change between two metals on one substrate": "an error of 0.44 eV, against a bar of 0.40 and 0.38 for predicting no change", "work of separation": "an error in a change of 1.04 J/m², against a bar of 0.45 and 0.54 for predicting no change"}}, "known_limit": "Against measurements of liquid metals on crystals with a gap, this method's works of separation did worse than predicting no change. They are those of ideal, clean faces, and can be many times the measured ones, above all on diamond, SiC and nitrides.", "warnings": ["Nothing tests how far the two crystals would react in time, or whether this interface could be grown. Other faces, endings or oxygen contents can give very different values."], "caution": "Some of these results are doubtful; see the notes after them.", "substrate": {"formula": "BiF3", "space_group": "Pnma", "lattice_lengths_A": [6.781, 7.146, 4.369], "face": "(010)", "cells_in_the_ending": 1, "outer_planes_before_relaxing": "F₂, Bi₂F₂ at 1.3 Å, F₂ at 2.6 Å", "on_the_relaxed_bare_face": "each element's outermost atom lies at a depth of 0.0 Å for F and 1.3 Å for Bi", "hse06_gap_eV": 5.42, "r2scan_rvv10_gap_without_spin_orbit_coupling_eV": 5.67, "spin_orbit_coupling_included": true, "bare_ionisation_energy_eV": 9.5, "bare_electron_affinity_eV": 4.08}, "film": {"formula": "Nb2AlC", "space_group": "P6_3/mmc", "lattice_lengths_A": [3.097, 3.097, 13.922], "face": "(0001)", "cells_in_the_ending": 1, "outer_planes_before_relaxing": "Nb, C at 1.3 Å, Nb at 2.5 Å", "on_the_relaxed_bare_face": "each element's outermost atom lies at a depth of 0.0 Å for Nb, 1.2 Å for C and 4.7 Å for Al", "note": "The lattice lengths are the unstrained crystal's, and the bare levels the strained film's.", "bare_work_function_eV": 4.87}, "fit": "11 cells of Nb₂AlC(0001) on 3 of BiF₃(010), with [5-4-10] along [101], in 88.9 Å² and 232 atoms; the film is strained by +0.4% and −3.1% in the plane and +1.2% along its normal", "values": {"electron_barrier_eV": 0.49, "hole_barrier_eV": 4.93, "work_of_separation_J_per_m2": 2.56, "shortest_distance_across_A": 2.05, "interface_dipole_eV": 0.29}, "standard_errors": {}, "definitions": {"electron_barrier_eV": "The substrate's conduction edge less the Fermi level.", "hole_barrier_eV": "The Fermi level less the substrate's valence edge.", "work_of_separation_J_per_m2": "The energy to part the interface into two relaxed slabs, with the film still strained.", "shortest_distance_across_A": "The shortest distance between an atom of the substrate and one of the film.", "interface_dipole_eV": "How far joining raises the film's levels against the substrate's, from where a common vacuum level puts them."}, "search": ["the learned potential PET-MAD, with D3's dispersion, relaxed 32 placings of 2 pairs of endings, and has a work of separation of 2.89 J/m² for this one", "BiF₃ ends, before relaxing and in one cell of its face, in F₂, Bi₂F₂ at 1.3 Å, F₂ at 2.6 Å", "Nb₂AlC ends, before relaxing and in one cell of its face, in Nb, C at 1.3 Å, Nb at 2.5 Å"], "other_endings": ["in the same DFT with Nb₂AlC ending in Al, Nb at 2.2 Å, which ranks 0.58 J/m² behind: electron barrier 1.74 eV, hole barrier 3.68 eV, dipole −1.57 eV and work of separation 2.02 J/m², with a bare work function of 4.26 eV for Nb₂AlC and Al–F nearest across (its joined cell's furthest atom, of F, moved 2.08 Å; less sure, for a rearranged joined cell and the start of a reaction or of mixing)"], "bonding": "shortest distance across 2.05 Å (Nb–F, the film's atom first); contacts within 1.17 times their covalent radii and 0.7 Å of both atoms' shortest: Nb–F 22.5 per nm² at 2.05–2.49 Å, Nb–Bi 3.4 per nm² at 2.83–3.15 Å", "structure": {"cell_A": [[4.369, 6.781, 0.0], [-8.739, 6.781, 0.0], [0.0, 0.0, 48.0]], "symbols": "F F Bi Bi F F F F F F Bi Bi F F F F F F Bi Bi F F F F F F Bi Bi F F F F F F Bi Bi F F F F F F Bi Bi F F F F F F Bi Bi F F F F F F Bi Bi F F F F F F Bi Bi F F F F F F Bi Bi F F F F F F Bi Bi F F F F F F Bi Bi F F F F F F Bi Bi F F F F F F Bi Bi F F F F F F Bi Bi F F F F F F Bi Bi F F F F F F Bi Bi F F F F F F Bi Bi F F F F Al Nb C Nb Al Nb C Nb Al Nb C Nb Al Nb C Nb Al Nb C Nb Al Nb C Nb Al Nb C Nb Al Nb C Nb Al Nb C Nb Al Nb C Nb Al Nb C Nb Al Nb C Nb Al Nb C Nb Al Nb C Nb Al Nb C Nb Al Nb C Nb Al Nb C Nb Al Nb C Nb Al Nb C Nb Al Nb C Nb Al Nb C Nb Al Nb C Nb", "substrate_atoms": 144, "positions_from_the_learned_potential_A": [[-1.69, 11.22, 6.53], [-0.5, 7.82, 6.53], [-4.78, 5.99, 7.81], [-1.79, 9.38, 7.82], [-4.06, 10.19, 7.87], [-2.49, 6.8, 7.88], [-0.46, 7.86, 9.16], [-1.73, 11.25, 9.16], [-3.96, 12.46, 10.13], [-2.6, 9.07, 10.13], [-4.08, 7.62, 11.43], [-2.49, 11.02, 11.43], [-0.3, 10.07, 11.44], [-6.25, 6.68, 11.44], [-2.61, 9.06, 12.75], [-3.94, 12.45, 12.75], [-1.76, 11.28, 13.72], [-0.43, 7.89, 13.72], [-4.66, 5.9, 15.02], [-1.89, 9.29, 15.02], [-4.07, 10.27, 15.02], [-2.48, 6.88, 15.02], [-0.43, 7.89, 16.32], [-1.76, 11.28, 16.32], [-3.94, 12.45, 17.29], [-2.61, 9.06, 17.29], [-4.07, 7.66, 18.59], [-2.48, 11.05, 18.59], [-0.3, 10.07, 18.59], [-6.25, 6.68, 18.59], [-2.61, 9.06, 19.89], [-3.94, 12.45, 19.89], [-1.76, 11.28, 20.86], [-0.43, 7.89, 20.86], [-4.57, 6.07, 22.18], [-1.84, 9.39, 22.1], [-4.05, 10.31, 22.05], [-2.4, 6.84, 22.16], [-0.23, 7.84, 23.39], [-1.92, 11.4, 23.36], [-3.81, 12.76, 24.82], [-0.44, 9.95, 25.15], [-4.77, 8.09, 27.13], [-1.9, 11.56, 25.55], [0.02, 9.98, 27.57], [-7.37, 6.71, 27.58], [-2.35, 10.85, 27.68], [2.7, 7.02, 28.28], [2.68, 4.44, 6.53], [-4.87, 7.82, 6.53], [-4.78, 12.77, 7.81], [-6.16, 9.38, 7.82], [0.31, 3.41, 7.87], [-6.86, 6.8, 7.88], [-4.82, 7.86, 9.16], [2.64, 4.47, 9.16], [0.41, 5.68, 10.13], [-6.97, 9.07, 10.13], [0.29, 0.84, 11.43], [1.88, 4.24, 11.43], [-4.67, 10.07, 11.44], [2.48, 6.68, 11.44], [-6.98, 9.06, 12.75], [0.43, 5.67, 12.75], [2.61, 4.5, 13.72], [-4.8, 7.89, 13.72], [-4.66, 12.68, 15.02], [-6.26, 9.29, 15.02], [0.3, 3.49, 15.02], [-6.85, 6.88, 15.02], [-4.8, 7.89, 16.32], [2.61, 4.5, 16.32], [0.43, 5.67, 17.29], [-6.98, 9.06, 17.29], [0.3, 0.88, 18.59], [1.89, 4.27, 18.59], [-4.67, 10.07, 18.59], [2.48, 6.68, 18.59], [-6.98, 9.06, 19.89], [0.43, 5.67, 19.89], [2.61, 4.5, 20.86], [-4.8, 7.89, 20.86], [-4.72, 12.49, 22.12], [-6.31, 9.21, 22.29], [0.21, 3.35, 22.24], [-6.81, 6.93, 22.21], [-4.67, 7.98, 23.37], [2.65, 4.5, 23.44], [-1.26, 6.15, 25.28], [-7.06, 8.72, 24.52], [-0.0, 1.27, 25.67], [-5.72, 10.83, 27.29], [-3.15, 9.94, 25.25], [0.61, 5.84, 27.66], [0.37, 2.11, 28.27], [-1.86, 5.52, 27.75], [-1.69, 4.44, 6.53], [-0.5, 1.04, 6.53], [-0.41, 5.99, 7.81], [-1.79, 2.6, 7.82], [-4.06, 3.41, 7.87], [1.88, 6.8, 7.88], [-0.46, 1.08, 9.16], [-1.73, 4.47, 9.16], [-3.96, 5.68, 10.13], [-2.6, 2.29, 10.13], [0.29, 7.62, 11.43], [-2.49, 4.24, 11.43], [-0.3, 3.29, 11.44], [-1.88, 6.68, 11.44], [-2.61, 2.28, 12.75], [-3.94, 5.67, 12.75], [-1.76, 4.5, 13.72], [-0.43, 1.11, 13.72], [-0.3, 5.9, 15.02], [-1.89, 2.51, 15.02], [-4.07, 3.49, 15.02], [1.88, 6.88, 15.02], [-0.43, 1.11, 16.32], [-1.76, 4.5, 16.32], [-3.94, 5.67, 17.29], [-2.61, 2.28, 17.29], [0.3, 7.66, 18.59], [-2.48, 4.27, 18.59], [-0.3, 3.29, 18.59], [-1.88, 6.68, 18.59], [-2.61, 2.28, 19.89], [-3.94, 5.67, 19.89], [-1.76, 4.5, 20.86], [-0.43, 1.11, 20.86], [-0.23, 6.02, 22.16], [-1.88, 2.5, 22.0], [-4.14, 3.46, 22.1], [1.9, 6.8, 22.03], [-0.78, 1.17, 23.69], [-1.95, 4.24, 23.57], [-4.03, 5.67, 24.6], [2.04, 8.44, 25.91], [-0.08, 7.85, 26.67], [-2.46, 4.44, 25.68], [-0.38, 3.47, 25.68], [-2.18, 8.11, 27.49], [-2.05, 3.12, 28.29], [-4.43, 5.57, 27.67], [1.4, 8.34, 41.47], [-1.23, 1.77, 39.23], [-2.28, 3.2, 37.97], [1.43, 8.34, 36.7], [-1.21, 1.76, 34.45], [1.42, 8.35, 32.23], [-2.29, 3.19, 30.94], [-1.21, 1.77, 29.73], [1.8, 5.26, 41.47], [-5.2, 12.25, 39.23], [2.49, 6.9, 37.97], [1.83, 5.26, 36.7], [-5.18, 12.24, 34.45], [1.81, 5.28, 32.22], [2.45, 6.93, 30.96], [3.5, 5.47, 29.72], [-0.59, 3.41, 41.47], [1.15, 3.62, 39.23], [0.1, 5.05, 37.97], [-0.55, 3.41, 36.7], [1.17, 3.61, 34.45], [-0.55, 3.42, 32.22], [0.1, 5.08, 30.88], [1.16, 3.6, 29.69], [-4.16, 10.81, 41.47], [-2.42, 11.02, 39.23], [-3.47, 12.45, 37.97], [-4.13, 10.8, 36.7], [-2.4, 11.01, 34.45], [-4.12, 10.79, 32.19], [-3.47, 12.46, 30.89], [-2.46, 11.0, 29.66], [-6.55, 8.96, 41.47], [-4.81, 9.17, 39.23], [-5.86, 10.6, 37.97], [-6.51, 8.95, 36.7], [-4.79, 9.16, 34.45], [-6.51, 8.95, 32.2], [-5.9, 10.64, 30.96], [-4.87, 9.18, 29.71], [-0.19, 0.33, 41.47], [-7.19, 7.32, 39.23], [0.5, 1.97, 37.97], [-0.16, 0.32, 36.7], [-7.17, 7.31, 34.45], [-0.15, 0.31, 32.22], [0.5, 1.95, 30.95], [-7.18, 7.3, 29.58], [-1.38, 9.57, 41.47], [0.36, 9.78, 39.23], [-5.06, 4.44, 37.97], [-1.35, 9.57, 36.7], [0.38, 9.78, 34.45], [-1.35, 9.57, 32.16], [-5.05, 4.39, 30.83], [0.38, 9.7, 29.58], [-3.77, 7.72, 41.47], [-2.03, 7.93, 39.23], [-3.08, 9.37, 37.97], [-3.73, 7.72, 36.7], [-2.01, 7.93, 34.45], [-3.73, 7.71, 32.16], [-3.07, 9.35, 30.87], [-2.02, 7.94, 29.59], [-6.15, 5.88, 41.47], [-4.41, 6.08, 39.23], [-5.46, 7.52, 37.97], [-6.11, 5.87, 36.7], [-4.39, 6.08, 34.45], [-6.11, 5.85, 32.17], [-5.5, 7.49, 30.91], [-4.46, 6.08, 29.62], [-0.99, 6.49, 41.47], [0.75, 6.7, 39.23], [-0.29, 8.14, 37.97], [-0.95, 6.49, 36.7], [0.78, 6.69, 34.45], [-0.96, 6.5, 32.16], [-0.3, 8.12, 30.89], [0.78, 6.7, 29.59], [-3.37, 4.64, 41.47], [-1.63, 4.85, 39.23], [-2.68, 6.29, 37.97], [-3.33, 4.64, 36.7], [-1.61, 4.84, 34.45], [-3.34, 4.64, 32.16], [-2.69, 6.29, 30.82], [-1.63, 4.83, 29.65]], "relaxed_positions_A": [[-1.69, 11.22, 6.53], [-0.5, 7.82, 6.53], [-4.78, 5.99, 7.81], [-1.79, 9.38, 7.82], [-4.06, 10.19, 7.87], [-2.49, 6.8, 7.88], [-0.46, 7.86, 9.16], [-1.73, 11.25, 9.16], [-3.96, 12.46, 10.13], [-2.6, 9.07, 10.13], [-4.08, 7.62, 11.43], [-2.49, 11.02, 11.43], [-0.3, 10.07, 11.44], [-6.25, 6.68, 11.44], [-2.61, 9.06, 12.75], [-3.94, 12.45, 12.75], [-1.76, 11.28, 13.72], [-0.43, 7.89, 13.72], [-4.66, 5.9, 15.02], [-1.89, 9.29, 15.02], [-4.07, 10.27, 15.02], [-2.48, 6.88, 15.02], [-0.43, 7.89, 16.32], [-1.76, 11.28, 16.32], [-3.94, 12.45, 17.29], [-2.61, 9.06, 17.29], [-4.07, 7.66, 18.59], [-2.48, 11.05, 18.59], [-0.3, 10.07, 18.59], [-6.25, 6.68, 18.59], [-2.61, 9.06, 19.89], [-3.94, 12.45, 19.89], [-1.76, 11.28, 20.86], [-0.43, 7.89, 20.86], [-4.58, 6.1, 22.23], [-1.85, 9.46, 22.2], [-4.03, 10.36, 22.1], [-2.4, 6.85, 22.15], [-0.29, 7.83, 23.4], [-1.84, 11.46, 23.29], [-3.85, 12.7, 24.58], [-0.31, 10.14, 25.06], [-4.83, 8.03, 26.92], [-1.99, 11.54, 25.57], [0.11, 9.74, 27.49], [-7.43, 6.58, 27.41], [-2.44, 10.66, 27.53], [2.64, 6.93, 28.06], [2.68, 4.44, 6.53], [-4.87, 7.82, 6.53], [-4.78, 12.77, 7.81], [-6.16, 9.38, 7.82], [0.31, 3.41, 7.87], [-6.86, 6.8, 7.88], [-4.82, 7.86, 9.16], [2.64, 4.47, 9.16], [0.41, 5.68, 10.13], [-6.97, 9.07, 10.13], [0.29, 0.84, 11.43], [1.88, 4.24, 11.43], [-4.67, 10.07, 11.44], [2.48, 6.68, 11.44], [-6.98, 9.06, 12.75], [0.43, 5.67, 12.75], [2.61, 4.5, 13.72], [-4.8, 7.89, 13.72], [-4.66, 12.68, 15.02], [-6.26, 9.29, 15.02], [0.3, 3.49, 15.02], [-6.85, 6.88, 15.02], [-4.8, 7.89, 16.32], [2.61, 4.5, 16.32], [0.43, 5.67, 17.29], [-6.98, 9.06, 17.29], [0.3, 0.88, 18.59], [1.89, 4.27, 18.59], [-4.67, 10.07, 18.59], [2.48, 6.68, 18.59], [-6.98, 9.06, 19.89], [0.43, 5.67, 19.89], [2.61, 4.5, 20.86], [-4.8, 7.89, 20.86], [-4.7, 12.54, 22.21], [-6.31, 9.26, 22.29], [0.2, 3.37, 22.22], [-6.83, 6.95, 22.16], [-4.7, 8.0, 23.36], [2.62, 4.53, 23.43], [-1.25, 6.03, 25.49], [-7.11, 8.73, 24.38], [-0.02, 1.3, 25.63], [-5.7, 10.78, 27.09], [-2.93, 9.8, 24.88], [0.09, 4.92, 28.09], [0.37, 2.03, 28.06], [-2.41, 5.9, 28.05], [-1.69, 4.44, 6.53], [-0.5, 1.04, 6.53], [-0.41, 5.99, 7.81], [-1.79, 2.6, 7.82], [-4.06, 3.41, 7.87], [1.88, 6.8, 7.88], [-0.46, 1.08, 9.16], [-1.73, 4.47, 9.16], [-3.96, 5.68, 10.13], [-2.6, 2.29, 10.13], [0.29, 7.62, 11.43], [-2.49, 4.24, 11.43], [-0.3, 3.29, 11.44], [-1.88, 6.68, 11.44], [-2.61, 2.28, 12.75], [-3.94, 5.67, 12.75], [-1.76, 4.5, 13.72], [-0.43, 1.11, 13.72], [-0.3, 5.9, 15.02], [-1.89, 2.51, 15.02], [-4.07, 3.49, 15.02], [1.88, 6.88, 15.02], [-0.43, 1.11, 16.32], [-1.76, 4.5, 16.32], [-3.94, 5.67, 17.29], [-2.61, 2.28, 17.29], [0.3, 7.66, 18.59], [-2.48, 4.27, 18.59], [-0.3, 3.29, 18.59], [-1.88, 6.68, 18.59], [-2.61, 2.28, 19.89], [-3.94, 5.67, 19.89], [-1.76, 4.5, 20.86], [-0.43, 1.11, 20.86], [-0.26, 6.06, 22.15], [-1.87, 2.5, 22.02], [-4.14, 3.45, 22.1], [1.85, 6.83, 22.01], [-0.79, 1.13, 23.59], [-2.01, 4.23, 23.59], [-3.95, 5.77, 24.57], [2.08, 8.56, 25.72], [-0.04, 7.68, 26.61], [-2.59, 4.34, 25.67], [-0.38, 3.43, 25.54], [-2.01, 8.22, 27.34], [-1.92, 3.16, 28.09], [-4.69, 5.34, 27.45], [1.48, 8.23, 41.32], [-1.15, 1.66, 39.08], [-2.2, 3.1, 37.82], [1.52, 8.23, 36.55], [-1.13, 1.66, 34.3], [1.49, 8.23, 32.07], [-2.22, 3.08, 30.8], [-1.18, 1.66, 29.55], [1.88, 5.15, 41.32], [-5.12, 12.14, 39.08], [2.57, 6.8, 37.82], [1.91, 5.15, 36.55], [-5.1, 12.13, 34.3], [1.89, 5.16, 32.07], [2.53, 6.82, 30.8], [3.56, 5.39, 29.57], [-0.51, 3.3, 41.32], [1.23, 3.51, 39.08], [0.18, 4.95, 37.82], [-0.47, 3.3, 36.55], [1.25, 3.5, 34.3], [-0.49, 3.3, 32.08], [0.16, 4.94, 30.8], [1.2, 3.53, 29.51], [-4.08, 10.7, 41.32], [-2.34, 10.91, 39.08], [-3.39, 12.34, 37.82], [-4.05, 10.7, 36.55], [-2.32, 10.9, 34.3], [-4.06, 10.7, 32.04], [-3.4, 12.34, 30.72], [-2.38, 10.87, 29.57], [-6.46, 8.85, 41.32], [-4.72, 9.06, 39.08], [-5.77, 10.49, 37.82], [-6.43, 8.85, 36.55], [-4.7, 9.05, 34.3], [-6.44, 8.84, 32.04], [-5.83, 10.53, 30.79], [-4.8, 9.06, 29.56], [-0.11, 0.22, 41.32], [-7.11, 7.21, 39.08], [0.58, 1.86, 37.82], [-0.07, 0.22, 36.55], [-7.09, 7.2, 34.3], [-0.07, 0.22, 32.04], [0.57, 1.85, 30.76], [-7.13, 7.21, 29.43], [-1.3, 9.47, 41.32], [0.44, 9.67, 39.08], [-4.98, 4.33, 37.82], [-1.27, 9.46, 36.55], [0.46, 9.67, 34.3], [-1.28, 9.46, 32.01], [-5.0, 4.32, 30.7], [0.44, 9.61, 29.54], [-3.68, 7.62, 41.32], [-1.94, 7.83, 39.08], [-2.99, 9.26, 37.82], [-3.65, 7.61, 36.55], [-1.92, 7.82, 34.3], [-3.66, 7.62, 32.01], [-3.01, 9.24, 30.72], [-1.96, 7.77, 29.45], [-6.07, 5.77, 41.32], [-4.33, 5.98, 39.08], [-5.38, 7.41, 37.82], [-6.03, 5.76, 36.55], [-4.31, 5.97, 34.3], [-6.04, 5.77, 32.0], [-5.41, 7.39, 30.73], [-4.36, 5.98, 29.43], [-0.9, 6.38, 41.32], [0.84, 6.59, 39.08], [-0.21, 8.03, 37.82], [-0.87, 6.38, 36.55], [0.86, 6.59, 34.3], [-0.89, 6.39, 32.05], [-0.24, 8.01, 30.75], [0.81, 6.58, 29.49], [-3.29, 4.54, 41.32], [-1.55, 4.74, 39.08], [-2.6, 6.18, 37.82], [-3.25, 4.53, 36.55], [-1.53, 4.74, 34.3], [-3.29, 4.54, 32.04], [-2.62, 6.16, 30.75], [-1.53, 4.71, 29.56]], "largest_force_eV_per_A": 0.113}, "notes_on_the_results": {"warnings": ["The joined cell has rearranged, moving an atom of F in BiF₃ by 3.8 Å, and another search could end elsewhere.", "The crystals have begun to react or mix, and the values include that. These atoms have lost at least half of their shortest bonds to their own crystal, and are bonded to the other: 2 Bi of BiF₃ (from F to Nb) and 6 F of BiF₃ (from Bi to Nb).", "The comparison with measurements had no search of the whole zone, and took every spin–orbit shift from r²SCAN, so it doesn't test how the edges of BiF₃ are found here."]}, "run_times": ["structure search with the learned potential PET-MAD and D3 (232 atoms): 719 s on 16 vCPUs (Intel Xeon).", "r²SCAN+rVV10 potentials and edges of a bulk crystal in our DFT code (16 atoms): 6 s on 16 vCPUs (AMD EPYC).", "HSE06 band edges of a bulk crystal in our DFT code (16 atoms): 12 s on 16 vCPUs (Intel Xeon).", "r²SCAN+rVV10 relaxation of a slab in our DFT code, 6 runs (88 to 232 atoms): 57 to 3,289 s each on 16 vCPUs (Intel Xeon).", "r²SCAN+rVV10 single point of a slab in our DFT code, 2 runs (232 atoms): 318 to 493 s each on 60 vCPUs (Intel Xeon).", "r²SCAN+rVV10 single point of a slab in our DFT code, 3 runs (88 to 144 atoms): 105 to 247 s each on 16 vCPUs (Intel Xeon).", "HSE06 band edges of BiF₃, at listed points and over the zone, in our DFT code (16 atoms): 13 s on 16 vCPUs (AMD EPYC).", "HSE06 band edges of BiF₃ over the zone, without and with spin–orbit coupling, each started from r²SCAN, in our DFT code (16 atoms): 72 s on 16 vCPUs (Intel Xeon)."]}